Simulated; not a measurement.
{"series": "Diffusion of S in place of Al, with one Al vacancy, along grain boundaries of CoAl (CsCl type)", "what_changes": "the boundary", "about": "These values are gathered from the members' own records, and the series may have further members that aren't given here. A pair of members is compared in the methods that have both. The methods disagree on it if two put it in opposite orders, each by more than any stated margin, and it's otherwise too close to tell if one is within that margin. Signs are counted likewise. A percentage is null where the mean size is within the margin. Agreement between methods doesn't show that they're right.", "quantities": [{"quantity": "migration barrier in the easiest direction, in eV", "methods_and_checks": ["Each migration barrier counts from the lowest state in its own cell, so a boundary that binds the mover can have a higher one than the crystal and still carry more. A migration barrier leaves out the cost of forming the defect. Antisites weren't sought beside a guest, while one of the host's own defects stands for any small group that was found with that atom less or more. Too few measurements could be compared to pass or fail our migration barriers in conducting compounds. The mean error of r²SCAN was 1.56 eV for 3 loosely measured activation energies of guests in films of TiN (205% of their size, with all of ours too high). Such measurements disagree widely, and a film may have open gaps between its grains."], "members": [{"member": "Σ3 (112)[1-10] symmetric tilt boundary"}, {"member": "Σ5 (310)[001] symmetric tilt boundary"}, {"member": "Σ9 (221)[1-10] symmetric tilt boundary"}]}, {"quantity": "segregation energy of the lowest state, in eV (negative where it's bound)", "methods_and_checks": ["Each migration barrier counts from the lowest state in its own cell, so a boundary that binds the mover can have a higher one than the crystal and still carry more. A migration barrier leaves out the cost of forming the defect. Antisites weren't sought beside a guest, while one of the host's own defects stands for any small group that was found with that atom less or more. Too few measurements could be compared to pass or fail our migration barriers in conducting compounds. The mean error of r²SCAN was 1.56 eV for 3 loosely measured activation energies of guests in films of TiN (205% of their size, with all of ours too high). Such measurements disagree widely, and a film may have open gaps between its grains. "], "members": [{"member": "Σ3 (112)[1-10] symmetric tilt boundary"}, {"member": "Σ5 (310)[001] symmetric tilt boundary"}, {"member": "Σ9 (221)[1-10] symmetric tilt boundary"}]}, {"quantity": "migration barrier in the easiest direction less the perfect crystal's, in eV", "methods_and_checks": ["Each migration barrier counts from the lowest state in its own cell, so a boundary that binds the mover can have a higher one than the crystal and still carry more. A migration barrier leaves out the cost of forming the defect. Antisites weren't sought beside a guest, while one of the host's own defects stands for any small group that was found with that atom less or more. Too few measurements could be compared to pass or fail our migration barriers in conducting compounds. The mean error of r²SCAN was 1.56 eV for 3 loosely measured activation energies of guests in films of TiN (205% of their size, with all of ours too high). Such measurements disagree widely, and a film may have open gaps between its grains."], "members": [{"member": "Σ3 (112)[1-10] symmetric tilt boundary"}, {"member": "Σ5 (310)[001] symmetric tilt boundary"}, {"member": "Σ9 (221)[1-10] symmetric tilt boundary"}]}, {"quantity": "activation energy of that mover's dilute flux in the easiest direction less the perfect crystal's, in eV (with the segregation energy counted)", "methods_and_checks": ["Each migration barrier counts from the lowest state in its own cell, so a boundary that binds the mover can have a higher one than the crystal and still carry more. A migration barrier leaves out the cost of forming the defect. Antisites weren't sought beside a guest, while one of the host's own defects stands for any small group that was found with that atom less or more. Too few measurements could be compared to pass or fail our migration barriers in conducting compounds. The mean error of r²SCAN was 1.56 eV for 3 loosely measured activation energies of guests in films of TiN (205% of their size, with all of ours too high). Such measurements disagree widely, and a film may have open gaps between its grains. "], "members": [{"member": "Σ3 (112)[1-10] symmetric tilt boundary"}, {"member": "Σ5 (310)[001] symmetric tilt boundary"}, {"member": "Σ9 (221)[1-10] symmetric tilt boundary"}]}]}